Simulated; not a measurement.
{"formula": "PtInF7", "space_group": "P2_1/c", "property": "effective masses", "method": {"name": "r²SCAN without spin–orbit coupling or phonons, as the bare bands' conductivity masses, averaged over each edge's carriers at 300 K", "program": "The DFT code and BoltzTraP2 26.3.1"}, "notes": ["A carrier's mass is the harmonic mean over directions.", "The distance to the next band is the least at one k-point, among the states within 0.1 eV of the edge.", "Spin–orbit coupling on its heavy atoms can change the masses markedly.", "Coordinates of k are in the reciprocal axes of the conventional cell.", "The remaining notes are on the crystal's structure and ground state.", "In our tests on compounds of Rh, Ir, Pd, Pt or Au with oxygen or a halogen, the gap in r²SCAN was typically 30 to 50% narrower than HSE06's, which may itself be too wide.", "With spin–orbit coupling a gap in r²SCAN is usually too narrow, so it needn't be nearer the real one than the gap without."], "caution": "Some of these results are doubtful; see the notes after them.", "values": {"electron_mass_mₑ": 1.1, "electron_masses_by_direction_mₑ": {"at 2° from c": 0.77, "along b": 1.1, "at 2° from the normal to the bc plane": 1.8}, "electron_density_of_states_mass_mₑ": 1.8, "effective_density_of_conduction_states_at_300_K_per_cm3": 6e+19, "conduction_bottom_at": "near k = (0.5, 0.46, 0.01)", "distance_to_the_next_conduction_band_eV": 0.0, "hole_mass_mₑ": 15, "hole_masses_by_direction_mₑ": {"at 23° from the normal to the bc plane": 12, "along b": 15, "at 3° from [10−1]": 20}, "hole_density_of_states_mass_mₑ": 17, "effective_density_of_valence_states_at_300_K_per_cm3": 1.7e+21, "valence_top_at": "near k = (0.5, 0.46, 0.01)", "distance_to_the_next_valence_band_eV": 0.0}, "structure": {"cell": {"a": 8.409, "b": 5.256, "c": 11.623, "beta": 116.78}, "sites": [["Pt", "4e", 0.2293, 0.2326, 0.4571], ["In", "4e", 0.316, 0.7309, 0.2385], ["F", "4e", 0.0285, 0.6921, 0.1347], ["F", "4e", 0.202, 0.0765, 0.0886], ["F", "4e", 0.2081, 0.5417, 0.3598], ["F", "4e", 0.2459, 0.5878, 0.0454], ["F", "4e", 0.241, 0.0484, 0.315], ["F", "4e", 0.4654, 0.1035, 0.7708], ["F", "4e", 0.4856, 0.2545, 0.5474]], "relaxed_in": "r²SCAN", "starting_structure": "a guess, made by putting other elements into another crystal's structure, and relaxing or resizing it with learned potentials"}, "ground_state": {"method": "r²SCAN", "program": "dft", "energy_above_hull_meV_per_atom": 0, "magnetic_order": "none"}, "notes_on_the_results": {"notes": ["With spin–orbit coupling the valence top is at Γ, so the holes' masses may differ from these.", "The remaining notes are on the crystal's structure and ground state.", "The ground state's band edges weren't searched for again with spin–orbit coupling, so its gap with that may be too wide."], "on_the_method": {"known_error": "We have no test on bands as narrow as its holes', whose masses depend strongly on the functional, and whose real carriers often hop as small polarons."}}, "run_times": {"this_property": ["r²SCAN single point with band energies, 5 runs (36 atoms, 24 k-points): from 14 s (bands at 39 k-points) to 60 s (bands at 320 k-points) on 16 vCPUs, summing to 3.2 min.", "r²SCAN single point with band energies (36 atoms, 24 k-points, bands at 2 k-points): 26 s on 4 vCPUs (AMD EPYC).", "BoltzTraP2, band interpolation and Boltzmann transport (36 atoms, 16 bands, 532 irreducible k-points): 8 s on 4 vCPUs (AMD EPYC).", "Together these used 54 vCPU-minutes."]}}